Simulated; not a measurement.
{"property": "wetting of a surface by a metal: the energies of its first pseudomorphic layers", "metal": "Ti", "substrate": "Ta(100)", "series": ["Whole layers on Ta(100), by the metal", "Whole layers of Ti, by the substrate"], "slab": "The slab was cut from the bulk crystal, and its lowest 2 atoms are held. Its cell has 10 atoms.", "method": "Plane-wave PAW DFT, with a dipole correction, a 15×15 k-mesh and 0.15 eV of Gaussian smearing, from which the energies are extrapolated to none. r²SCAN+rVV10 (cutoff 450 eV) chose the structures. PBEsol (420 eV), rev-vdW-DF2 (420 eV) and RPBE (420 eV) relaxed those again wherever they give a value, with no wider search. Each of these has its own lattice constant. In the DFT code each final energy had a search for lower electronic states with collinear spins, which doesn't try every magnetic order. There is no spin–orbit, zero-point or thermal term, and no vibrations were calculated. The free atom is in each method's lowest state, which needn't be the real atom's.", "search": "Each layer has one atom in the face's smallest cell. It was relaxed from each deep hollow of the best stack so far. Each method then relaxed the best again from a shifted start with no symmetry, while the other places may be saddles. The buried layer began as the first, with its atom and the substrate's top one swapped. The face's smallest cell allows nothing with a longer period, such as a slightly denser or looser layer, a dislocation, a ripple, or an alloy or antiferromagnetic order within a layer, any of which could lie lower. The clean face is unreconstructed too, which favours wetting where the real one reconstructs.", "definitions": "A layer's energy is the best stack's with it less the best without it, for each atom, over the unstrained bulk metal. If the first is negative, a whole layer is lower than large islands on this bare surface, so the metal wets it in equilibrium. If it's positive, this pseudomorphic layer alone doesn't wet.", "known_errors": "This method missed our own mark against measurements. In r²SCAN+rVV10 the first layer's sign gave the observed growth in 29 of 35 pairs, and wrongly said 'wets' in 1 and 'does not wet' in 5, while guessing that metals alone are wetted gets 29. Most of the latter misses are cobalt's. Real growth needn't be in equilibrium, and no nitride or carbide was among those pairs. On twelve of their own faces, metals' layers, which should be zero, were within 0.04 eV of it (about 1% of their cohesive energies). The smallest cell can hold a layer that isn't stable. Growing a stack layer by layer can miss a lower one. ", "layers'_energies_over_the_bulk_metal_eV": {"layer 1": {"r²SCAN+rVV10": -0.62, "PBEsol": -0.61, "rev-vdW-DF2": -0.57, "RPBE": -0.54}, "layer 2": {"r²SCAN+rVV10": 0.24, "PBEsol": 0.21, "rev-vdW-DF2": 0.2, "RPBE": 0.22}, "layer 3": {"r²SCAN+rVV10": 0.06, "PBEsol": 0.1, "rev-vdW-DF2": 0.1, "RPBE": 0.11}}, "agreement_on_the_sign": {"layer 1": "all 4 methods agree", "layer 2": "all 4 methods agree", "layer 3": "all 4 methods agree"}, "first_layer's_change_of_the_surface_energy_J_per_m2": {"r²SCAN+rVV10": -0.91, "PBEsol": -0.91, "rev-vdW-DF2": -0.83, "RPBE": -0.78}, "first_layer's_binding_against_free_atoms_eV": {"r²SCAN+rVV10": 5.49, "PBEsol": 6.44, "rev-vdW-DF2": 5.95, "RPBE": 5.35}, "first_layer_buried_under_the_substrate's_top_layer_over_lying_on_it_eV": {"r²SCAN+rVV10": 0.87, "PBEsol": 0.8, "rev-vdW-DF2": 0.73, "RPBE": 0.78}, "free_atom's_unpaired_electrons": {"r²SCAN+rVV10": 4.0, "PBEsol": 4.0, "rev-vdW-DF2": 3.5, "RPBE": 3.7}, "bulk_metal_cohesive_energy_eV": {"r²SCAN+rVV10": 4.87, "PBEsol": 5.82, "rev-vdW-DF2": 5.38, "RPBE": 4.81}, "in_r²SCAN+rVV10": {"surface_cell_ang": [[3.294, 0.0], [0.0, 3.294]], "bulk_metal": "hcp, with a = 2.928 Å and c = 4.625 Å", "principal_strains_of_the_layers_percent": {"against bcc (100) at the same volume per atom": [1.3, 1.3]}, "clean_slab": {"work_function_eV": 3.91}, "with 1 layer": {"neighbours_beneath_from_the_first_layer_up": ["4 Ta at 2.77 Å and 1 Ta at 3.13 Å, and straight above Ta at a depth of 3.13 Å"], "bader_charges_from_the_first_layer_up_e": [0.61], "Hirshfeld_moments_from_the_first_layer_up_muB": [0.0], "top_layer's_d_band_centre_within_-10_to_8_eV_of_the_Fermi_level_eV": 1.21, "work_function_eV": 3.36, "atoms_ang": ["Ta 0.000 0.000 2.000", "Ta 1.647 1.647 3.647", "Ta 0.000 0.000 5.257", "Ta 1.647 1.647 6.946", "Ta 0.000 0.000 8.587", "Ta 1.647 1.647 10.234", "Ta 0.000 0.000 11.890", "Ta 1.647 1.647 13.539", "Ta 0.000 0.000 15.205", "Ta 1.647 1.647 16.834", "Ti 3.294 3.294 18.334"]}, "with 2 layers": {"neighbours_beneath_from_the_first_layer_up": ["4 Ta at 2.83 Å and 1 Ta at 3.22 Å, and straight above Ta at a depth of 3.22 Å", "4 Ti at 2.77 Å and 1 Ta at 3.10 Å, and straight above Ta at a depth of 3.10 Å"], "bader_charges_from_the_first_layer_up_e": [0.56, -0.06], "Hirshfeld_moments_from_the_first_layer_up_muB": [0.0, 0.0], "top_layer's_d_band_centre_within_-10_to_8_eV_of_the_Fermi_level_eV": 1.12, "work_function_eV": 3.34, "atoms_ang": ["Ta 0.000 0.000 2.000", "Ta 1.647 1.647 3.647", "Ta 0.000 0.000 5.259", "Ta 1.647 1.647 6.945", "Ta 0.000 0.000 8.584", "Ta 1.647 1.647 10.232", "Ta 0.000 0.000 11.881", "Ta 1.647 1.647 13.540", "Ta 0.000 0.000 15.193", "Ta 1.647 1.647 16.811", "Ti 3.294 3.294 18.409", "Ti 4.941 4.941 19.908"]}, "with 3 layers": {"neighbours_beneath_from_the_first_layer_up": ["4 Ta at 2.84 Å and 1 Ta at 3.26 Å, and straight above Ta at a depth of 3.26 Å", "4 Ti at 2.81 Å and 1 Ta at 3.20 Å, and straight above Ta at a depth of 3.20 Å", "4 Ti at 2.77 Å and 1 Ti at 3.06 Å, and straight above Ti at a depth of 3.06 Å"], "Hirshfeld_moments_from_the_first_layer_up_muB": [0.78, 0.83, 0.48], "top_layer's_d_band_centre_within_-10_to_8_eV_of_the_Fermi_level_eV": 1.06, "work_function_eV": 3.4, "atoms_ang": ["Ta 0.000 0.000 2.000", "Ta 1.647 1.647 3.647", "Ta 0.000 0.000 5.257", "Ta 1.647 1.647 6.946", "Ta 0.000 0.000 8.587", "Ta 1.647 1.647 10.229", "Ta 0.000 0.000 11.884", "Ta 1.647 1.647 13.541", "Ta 0.000 0.000 15.183", "Ta 1.647 1.647 16.807", "Ti 3.294 3.294 18.439", "Ti 4.941 4.941 20.002", "Ti 6.588 6.588 21.500"]}, "with the buried layer": {"top_atoms_ang": ["Ta 1.647 1.647 13.538", "Ta 0.000 0.000 15.212", "Ti 1.647 1.647 16.815", "Ta 3.294 3.294 18.228"]}}, "run_times": ["r²SCAN+rVV10 relaxation of a bulk metal in the DFT code, 2 runs (1 to 2 atoms): 12 s each on 8 vCPUs (AMD EPYC).", "r²SCAN+rVV10 relaxation of a clean slab (10 atoms): 170 s on 16 vCPUs (AMD EPYC).", "r²SCAN+rVV10 relaxation of whole layers, with the search for lower states, in the DFT code, 4 runs (11 to 13 atoms): 202 to 688 s each on 8 vCPUs (AMD EPYC).", "r²SCAN+rVV10 relaxation of whole layers from a shifted start, with no symmetry, in the DFT code, 8 runs (11 to 13 atoms): 76 to 1,195 s each on 8 vCPUs (AMD EPYC).", "PBEsol relaxation of a bulk metal in the DFT code, 2 runs (1 to 2 atoms): 8 to 9 s each on 8 vCPUs (AMD EPYC).", "PBEsol relaxation of a clean slab (10 atoms): 13 s on 16 vCPUs (AMD EPYC).", "PBEsol relaxation of whole layers, with the search for lower states, in the DFT code, 4 runs (11 to 13 atoms): 100 to 214 s each on 8 vCPUs (AMD EPYC).", "PBEsol relaxation of whole layers from a shifted start, with no symmetry, in the DFT code, 4 runs (11 to 13 atoms): 49 to 120 s each on 8 vCPUs (AMD EPYC).", "rev-vdW-DF2 relaxation of a bulk metal in the DFT code, 2 runs (1 to 2 atoms): 9 to 11 s each on 8 vCPUs (AMD EPYC).", "rev-vdW-DF2 relaxation of a clean slab (10 atoms): 19 s on 16 vCPUs (AMD EPYC).", "rev-vdW-DF2 relaxation of whole layers, with the search for lower states, in the DFT code, 4 runs (11 to 13 atoms): 112 to 291 s each on 8 vCPUs (AMD EPYC).", "rev-vdW-DF2 relaxation of whole layers from a shifted start, with no symmetry, in the DFT code, 4 runs (11 to 13 atoms): 63 to 110 s each on 8 vCPUs (AMD EPYC).", "RPBE relaxation of a bulk metal in the DFT code, 2 runs (1 to 2 atoms): 9 s each on 8 vCPUs (AMD EPYC).", "RPBE relaxation of a clean slab (10 atoms): 15 s on 16 vCPUs (AMD EPYC).", "RPBE relaxation of whole layers, with the search for lower states, in the DFT code, 4 runs (11 to 13 atoms): 90 to 275 s each on 8 vCPUs (AMD EPYC).", "RPBE relaxation of whole layers from a shifted start, with no symmetry, in the DFT code, 4 runs (11 to 13 atoms): 60 to 102 s each on 8 vCPUs (AMD EPYC).", "r²SCAN+rVV10 single point of a clean slab, with the search for lower states, in the DFT code (10 atoms): 134 s on 16 vCPUs (AMD EPYC).", "r²SCAN+rVV10 states of a free atom in the DFT code (1 atoms): 146 s on 8 vCPUs (AMD EPYC).", "PBEsol single point of a clean slab, with the search for lower states, in the DFT code (10 atoms): 64 s on 16 vCPUs (AMD EPYC).", "PBEsol states of a free atom in the DFT code (1 atoms): 24 s on 8 vCPUs (AMD EPYC).", "rev-vdW-DF2 single point of a clean slab, with the search for lower states, in the DFT code (10 atoms): 68 s on 16 vCPUs (AMD EPYC).", "rev-vdW-DF2 states of a free atom in the DFT code (1 atoms): 72 s on 8 vCPUs (AMD EPYC).", "RPBE single point of a clean slab, with the search for lower states, in the DFT code (10 atoms): 77 s on 16 vCPUs (AMD EPYC).", "RPBE states of a free atom in the DFT code (1 atoms): 65 s on 8 vCPUs (AMD EPYC)."]}